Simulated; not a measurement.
{"property": "how strain changes a point defect's energies", "host": "polar Hf0.5Zr0.5O2 with its cations ordered", "formula": "HfZrO4", "defect": "Ga on a site of Hf", "symbol": "Ga_Hf", "method": "Plane-wave PAW DFT, in a supercell of 144 sites with one k-point away from Γ, Gaussian smearing of 0.01 eV and no symmetry, at 0 K and without vibrations, dispersion or spin–orbit coupling. Each charge starts from its own lowest site, structure and spin, which a search of many sites, rebonded shapes and random moves had found in r²SCAN and HSE06, without strain and with an older build. HSE06 relaxed the atoms to 0.005 eV/Å without strain, and to 0.01 at each strain of the series. DD-r²SCAN and r²SCAN each moved the atoms again, without strain. Each method has its own lattice and elastic constants, and its cutoff's middle is 510 eV in HSE06, 570 eV in DD-r²SCAN and 570 eV in r²SCAN. DD-r²SCAN is a dielectric-dependent global hybrid on r²SCAN, whose 20.5% of exact exchange is the inverse of r²SCAN's optical permittivity. Each relaxed cell was searched for lower electronic states. A strained one starts from the unstrained structure and magnetic order, so another form may come lower under strain. Dipoles come from the stress less the perfect supercell's, averaged over the defect's own symmetry. Charged formation energies have Kumagai and Oba's correction, with r²SCAN's static permittivity and its slope in the strain. Their dipoles take the band edge's own slope, in place of the program's estimated offset.", "known_error": "Against measurements, and as a share of their mean size, HSE06 missed the volumes of 12 dopants in Si, Ge, GaAs and diamond by 20% on average, the pressure shifts of 16 levels in Si, Ge, GaAs and InP by 19%, and the traceless dipoles of 6 defects in Si and diamond by 26%, with every clear sign right. Most of those levels' shifts are largely the band's own. No other host was checked, and so no oxide or nitride.", "definitions": "Strain and stress are positive in tension. The conventional cell's a lies along x and its b in the plane of x and y, and tensors are listed as xx, yy, zz, yz, xz and xy. The elastic dipole is minus the formation energy's slope in the strain, with the atoms' chemical potentials fixed. The relaxation volume is that energy's slope in the pressure, where 1 Å³ is 6.24 meV/GPa. It's the crystal's change of volume at a fixed number of sites. An atom's listed neighbours are only its nearest, and may leave out bonds that are over about a tenth longer. A charged defect's values depend on where its electrons go, and have the Fermi level tied to the valence band's top unless they name the conduction band. Where a strain splits either edge, dipoles and slopes take its mean, while the series takes the highest valence state and the lowest conduction one. Under biaxial strain the crystal is a film on the named plane with a free face, and under uniaxial stress a bar along the named direction with free sides, both by linear elasticity. The values hold only for the printed form and its copies under the host's symmetry. Any form on an unlike site or along an unlike bond wasn't strained, though it can lie close in energy and have slopes of the other sign.", "notes": ["By the search it can also take the charge -3, 0 and +1, at which it wasn't strained."], "host_crystal": {"space_group": "Pc", "a_b_c_Å": {"HSE06": [5.256, 5.046, 5.072], "DD-r²SCAN": [5.242, 5.034, 5.059], "r²SCAN": [5.265, 5.051, 5.078]}, "β_in_HSE06_degrees": 90.2, "volume_per_atom_Å3": {"HSE06": 11.21, "DD-r²SCAN": 11.13, "r²SCAN": 11.25}, "bulk_modulus_GPa": {"HSE06": 215, "DD-r²SCAN": 227, "r²SCAN": 214}, "elastic_constants_in_HSE06_GPa": {"C11": 370, "C12": 141, "C13": 105, "C22": 415, "C23": 132, "C25": 3, "C33": 406, "C35": 3, "C44": 95, "C46": -2, "C55": 88, "C66": 130}, "band_gap_eV": {"HSE06": 5.63, "DD-r²SCAN": 6.36, "r²SCAN": 4.47}, "gap_under_pressure_meV_per_GPa": {"HSE06": 10.9, "DD-r²SCAN": 13.5, "r²SCAN": 13.0}, "dipole_to_add_per_unit_charge_for_the_conduction_band_in_HSE06_eV": [-0.3, 3.6, 4.3, 0.0, 0.6, 0.0]}, "states": [{"charge": -1, "net_spin_μB": 0, "structure_in_HSE06": {"point_group_within_0.1_Å": "1", "in_words": "One Ga has 6 O at 1.94 to 2.25 Å, and lies 0.21 Å from a site of Hf, which in the perfect crystal has 7 neighbours at a mean 2.15 Å.", "nearest_atoms_Å": ["Ga 0.00 0.00 0.00", "O -0.98 1.45 -0.83", "O 0.44 0.88 1.71", "O -1.40 -1.07 1.01", "O 1.63 0.92 -0.84", "O 0.86 -1.40 -1.32", "O 1.20 -1.48 1.19"]}, "Bader_charges_and_volumes_in_HSE06": "Ga +2.04 e and 7.5 Å³; the perfect host's Hf +2.78 e and 9.7 Å³; the perfect host's O -1.38 e and 11.9 Å³; the perfect host's Zr +2.74 e and 9.8 Å³", "elastic_dipole_eV": {"HSE06": [0.2, -0.7, -0.2, 2.2, 3.0, 1.7], "DD-r²SCAN": [-0.5, -1.1, -0.3, 2.4, 3.0, 1.7], "r²SCAN": [0.0, -0.6, 0.0, 2.1, 2.9, 1.7]}, "relaxation_volume_Å3": {"HSE06": -0.2, "DD-r²SCAN": -0.5, "r²SCAN": -0.2}, "relaxation_volume_with_the_Fermi_level_at_the_conduction_band_Å3": {"HSE06": -1.9, "DD-r²SCAN": -2.6, "r²SCAN": -2.2}, "slopes_of_the_formation_energy": {"meV_per_%_of_biaxial_strain": {"(0 0 1)": {"HSE06": 5, "DD-r²SCAN": 14, "r²SCAN": 6}}, "meV_per_%_of_strain_under_uniaxial_stress": {"[1 0 0]": {"HSE06": -4, "DD-r²SCAN": 1, "r²SCAN": -2}}}}], "agreement_of_the_methods": "Each of the defect's volumes and slopes has 3 methods. Of the 2 that aren't close to zero, they agree on every sign, and their range is a median 45% of the largest size.", "series_in_HSE06": {"hydrostatic_pressure": {"volume_change_%": [-1.5, 0.0, 1.5], "pressure_GPa": [3.38, 0.0, -3.06], "band_gap_eV": [5.668, 5.627, 5.598], "charge_-1": {"change_in_formation_energy_meV": [-9, 0, -2], "mean_distance_from_Ga_to_its_5_nearest_O_Å": [2.019, 2.02, 2.021]}}, "biaxial_strain_on_(0 0 1)": {"strain_%": [-2.0, -1.0, 0.0, 1.0, 2.0], "stress_GPa": [-10.21, -4.89, 0.0, 4.36, 8.01], "volume_change_per_unit_strain": 1.42, "band_gap_eV": [5.648, 5.638, 5.627, 5.625, 5.643], "rise_of_the_valence_top_beyond_its_mean_slope_meV": [0, -1, 0, -4, -19], "charge_-1": {"change_in_formation_energy_meV": [-88, -22, 0, -14, -62], "mean_distance_from_Ga_to_its_5_nearest_O_Å": [2.054, 2.026, 2.02, 2.016, 2.012]}}, "uniaxial_stress_along_[1 0 0]": {"strain_%": [-1.0, 0.0, 1.0], "stress_GPa": [-3.24, 0.0, 2.98], "volume_change_per_unit_strain": 0.55, "band_gap_eV": [5.607, 5.627, 5.648], "charge_-1": {"change_in_formation_energy_meV": [-3, 0, -12], "mean_distance_from_Ga_to_its_5_nearest_O_Å": [2.023, 2.02, 2.017]}}}, "run_times": ["HSE06 relaxation and search for lower states of the perfect supercell, in the DFT code (144 atoms): 38 s on one H100.", "HSE06 relaxation and search for lower states, in the DFT code (144 atoms): 36 s on one H200.", "HSE06 relaxations and searches for lower states under strain of the perfect supercell, in the DFT code, 2 runs (144 atoms): 71 to 140 s each on one H200.", "HSE06 relaxations and searches for lower states under strain of the perfect supercell, in the DFT code (144 atoms): 72 s on one H100.", "HSE06 relaxations and searches for lower states under strain, in the DFT code (144 atoms): 265 s on one H200.", "DD-r²SCAN relaxation and search for lower states of the perfect supercell, in the DFT code (144 atoms): 51 s on one H100.", "DD-r²SCAN relaxation and search for lower states, in the DFT code (144 atoms): 51 s on one H200.", "r²SCAN relaxation and search for lower states of the perfect supercell, in the DFT code (144 atoms): 185 s on 8 vCPUs (AMD EPYC).", "r²SCAN relaxation and search for lower states, in the DFT code (144 atoms): 333 s on 8 vCPUs (AMD EPYC)."]}